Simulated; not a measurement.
{"material": "P4/mbm Nb₃Si₂(111) on P4₂/mnm NiF₂(100)", "family": "metals on semiconductors and insulators", "design": {"substrate": "NiF2", "film": "Nb3Si2", "fit": 1}, "method": "One abrupt interface between two stoichiometric slabs in vacuum, at 0 K, with the film strained to the substrate. Indices are on the axes of each space group's standard setting. Each crystal was relaxed beforehand in r²SCAN+rVV10 in VASP. The learned potential PET-MAD ranked its faces and endings, and with D3 chose the arrangement, and but for magnetic metals and some other magnets set the film's thinning and inner displacements and each slab's far face, which DFT holds as they are. r²SCAN+rVV10 in our DFT code (PAW, 480 eV, dipole correction) relaxed up to 6 Å on each side of the interface, and the same atoms of each slab alone, for up to three pairs of endings. The values are those of the pair with the highest work of separation less the cost of its two cuts, which is the potential's less what the bare slabs gain in DFT. Band edges are those of the unstrained bulk crystals in HSE06, plus any spin–orbit shift from r²SCAN in VASP, lined up by the atoms' potentials in each slab's middle, and followed to the interface along any field there.", "check_against_measurements": {"summary": "The barriers were compared with published measurements on 249 pairs, whatever face was measured and with a pair's two barriers related by its measured gap, and were 0.45 eV off for electrons and 0.53 for holes (root mean square), with the largest misses on wide gaps. Their differences between two substrates under one metal beat predicting none, though for electrons only narrowly without the gaps of over 5 eV, but those between two metals on one substrate didn't: they were 0.44 eV off against 0.38, though 70% of those measured at 0.2 eV or more had the right sign. The works were compared with those of 62 pairs, mostly from liquid drops on ceramics or glass and then raised by 28% (the median by which the solid metals' calculated surface energies exceed their liquids' measured surface tensions), and were 0.76 J/m² too high on average, most of all on nitrides, SiC and diamond, and their differences were worse than predicting none (1.04 against 0.54 J/m²). The dipole is unchecked. Where two metals' barriers were calculated to differ by 0.65 eV or more, the measured difference was typically a third of that, so a ranking of metals is the calculation's, and may not hold in real contacts. The 25 electron barriers that were calculated at 0.6 eV or less, with 1.5 eV or more for holes, were 0.5 eV too low on average. About a fifth of the library was added after this comparison: most of its magnets, ordered alloys and semimetals, every crystal of over 24 atoms, and those with Pr, Nd or a noble gas. Eleven electron barriers with those metals, seven of them Cr's, were then 0.77 eV off, or 0.43 without Cr on BN, which was 2.2 eV too low. Three more were stopped unfinished.", "properties": {"electron barrier": {"bar": "missed, with an error in a change of substrate of 0.63 eV, against a bar of 0.40 and 1.31 for predicting no change", "least_change_taken_as_resolved": "0.65 eV"}, "hole barrier": {"bar": "missed, with an error in a change of substrate of 0.80 eV, against a bar of 0.40 and 1.71 for predicting no change", "least_change_taken_as_resolved": "0.8 eV"}}, "failed": {"a barrier's change between two metals on one substrate": "an error of 0.44 eV, against a bar of 0.40 and 0.38 for predicting no change", "work of separation": "an error in a change of 1.04 J/m², against a bar of 0.45 and 0.54 for predicting no change"}}, "known_limit": "Against measurements of liquid metals on crystals with a gap, this method's works of separation did worse than predicting no change. They are those of ideal, clean faces, and can be many times the measured ones, above all on diamond, SiC and nitrides.", "warnings": ["HSE06 can miss a magnet's gap by over 1 eV. It makes those of iron(III)'s and chromium(III)'s oxides too wide, and those of manganese(II)'s compounds too narrow.", "Nothing tests how far the two crystals would react in time, or whether this interface could be grown. Other faces, endings or oxygen contents can give very different values."], "substrate": {"formula": "NiF2", "space_group": "P4_2/mnm", "lattice_lengths_A": [4.618, 4.618, 3.058], "face": "(100)", "cells_in_the_ending": 1, "outer_planes_before_relaxing": "F, Ni at 0.9 Å, F at 1.8 Å, F at 2.3 Å", "on_the_relaxed_bare_face": "each element's outermost atom lies at a depth of 0.0 Å for F and 1.0 Å for Ni", "space_group_note": "The group is that without the spins. The cell was relaxed in a magnetic order of lower symmetry.", "hse06_gap_eV": 5.99, "r2scan_rvv10_gap_without_spin_orbit_coupling_eV": 3.04, "spin_orbit_coupling_included": false, "bare_ionisation_energy_eV": 9.46, "bare_electron_affinity_eV": 3.47}, "film": {"formula": "Nb3Si2", "space_group": "P4/mbm", "lattice_lengths_A": [6.72, 6.72, 3.497], "face": "(111)", "cells_in_the_ending": 1, "outer_planes_before_relaxing": "NbSi, Nb₄ at 1.0 Å, NbSi at 1.8 Å, Si₂ at 2.4 Å", "on_the_relaxed_bare_face": "each element's outermost atom lies at a depth of 0.0 Å for Si and 0.1 Å for Nb", "note": "The lattice lengths are the unstrained crystal's, and the bare levels the strained film's.", "bare_work_function_eV": 4.05}, "fit": "1 cell of Nb₃Si₂(111) on 4 of NiF₂(100), with [10-1] along [01-2], in 56.5 Å² and 146 atoms; the film is strained by +3.6% and −2.8% in the plane and +0.1% along its normal", "values": {"electron_barrier_eV": 2.21, "hole_barrier_eV": 3.78, "work_of_separation_J_per_m2": 1.62, "shortest_distance_across_A": 2.11, "interface_dipole_eV": -1.62}, "standard_errors": {}, "definitions": {"electron_barrier_eV": "The substrate's conduction edge less the Fermi level.", "hole_barrier_eV": "The Fermi level less the substrate's valence edge.", "work_of_separation_J_per_m2": "The energy to part the interface into two relaxed slabs, with the film still strained.", "shortest_distance_across_A": "The shortest distance between an atom of the substrate and one of the film.", "interface_dipole_eV": "How far joining raises the film's levels against the substrate's, from where a common vacuum level puts them."}, "search": ["the learned potential PET-MAD, with D3's dispersion, relaxed 40 placings of 3 pairs of endings, and has a work of separation of 1.04 J/m² for this one", "NiF₂ ends, before relaxing and in one cell of its face, in F, Ni at 0.9 Å, F at 1.8 Å, F at 2.3 Å", "Nb₃Si₂ ends, before relaxing and in one cell of its face, in NbSi, Nb₄ at 1.0 Å, NbSi at 1.8 Å, Si₂ at 2.4 Å", "the potential has no spin, and was given Mg in place of Ni"], "other_endings": ["in the same DFT with Nb₃Si₂ ending in Si, Nb₄ at 0.7 Å, NbSi at 1.5 Å, Si₂ at 2.1 Å, which ranks 0.12 J/m² behind: electron barrier 2.13 eV, hole barrier 3.86 eV, dipole −1.26 eV and work of separation 1.49 J/m², with a bare work function of 4.34 eV for Nb₃Si₂ and Nb–F nearest across (its joined cell's furthest atom, of F, moved 0.37 Å)", "in the same DFT with Nb₃Si₂ ending in Si₂, NbSi at 0.6 Å, Nb₄ at 1.4 Å, NbSi at 2.2 Å, which ranks 0.73 J/m² behind: electron barrier 2.36 eV, hole barrier 3.62 eV, dipole −1.07 eV and work of separation 0.89 J/m², with a bare work function of 4.76 eV for Nb₃Si₂ and Si–F nearest across (its joined cell's furthest atom, of F, moved 1.20 Å; less sure, for a rearranged joined cell, the start of a reaction or of mixing and an unsettled relaxation)"], "bonding": "shortest distance across 2.11 Å (Nb–F, the film's atom first); contacts within 1.17 times their covalent radii and 0.7 Å of both atoms' shortest: Nb–F 10.6 per nm² at 2.11–2.42 Å, Si–Ni 1.8 per nm² at 2.60 Å, Nb–Ni 1.8 per nm² at 2.77 Å", "magnetism": ["bulk NiF₂ is antiferromagnetic, with 1.7 µB on Ni, which came lowest from 7 collinear starts in VASP's r²SCAN before it was relaxed, by 14 meV for each magnetic atom; longer and non-collinear orders weren't tried, and the real crystal's may differ", "in our DFT code's spheres, which differ from VASP's, its magnetic atoms nearest the interface have 1.4 to 1.5 µB on Ni, against 1.7 µB on Ni at the bare face; inside the slab they have 1.7 µB on Ni", "NiF₂'s cells are counted as magnetic ones, and its slab's moments needn't cancel", "with spins started as in the bulk, the joined cell has −0.5 µB, and its parts 0.0"], "moments_of_the_structures_atoms_bohr_magnetons": [-0.09, -1.67, -0.02, 0.02, 1.69, 0.04, -0.04, -1.7, -0.04, 0.04, 1.7, 0.04, -0.04, -1.7, -0.04, 0.04, 1.7, 0.03, -0.03, -1.7, -0.04, 0.03, 1.36, 0.05, -0.09, -1.67, -0.02, 0.02, 1.69, 0.04, -0.04, -1.7, -0.04, 0.04, 1.7, 0.04, -0.04, -1.7, -0.03, 0.03, 1.7, 0.03, -0.04, -1.7, -0.05, 0.03, 1.52, 0.05, -0.09, -1.67, -0.02, 0.02, 1.69, 0.04, -0.04, -1.7, -0.04, 0.04, 1.7, 0.04, -0.04, -1.7, -0.04, 0.03, 1.7, 0.03, -0.03, -1.7, -0.05, 0.03, 1.53, 0.07, -0.09, -1.67, -0.02, 0.02, 1.69, 0.04, -0.04, -1.7, -0.04, 0.04, 1.7, 0.04, -0.04, -1.7, -0.03, 0.03, 1.7, 0.03, -0.03, -1.7, -0.06, 0.03, 1.5, 0.06, 0.01, 0.01, 0.09, -0.01, 0.08, 0.08, 0.03, 0.03, 0.0, -0.0, -0.0, -0.0, 0.0, 0.0, 0.01, 0.01, 0.0, 0.0, 0.0, 0.0, 0.0, 0.0, 0.01, 0.0, 0.01, 0.01, -0.01, -0.0, 0.0, -0.0, 0.0, -0.0, 0.01, 0.0, 0.01, 0.01, 0.0, -0.01, 0.0, -0.01, -0.0, 0.0, 0.05, 0.01, 0.02, 0.05, 0.02, 0.01, 0.01, -0.12], "structure": {"cell_A": [[6.116, 4.618, 0.0], [-6.116, 4.618, 0.0], [0.0, 0.0, 46.08]], "symbols": "F Ni F F Ni F F Ni F F Ni F F Ni F F Ni F F Ni F F Ni F F Ni F F Ni F F Ni F F Ni F F Ni F F Ni F F Ni F F Ni F F Ni F F Ni F F Ni F F Ni F F Ni F F Ni F F Ni F F Ni F F Ni F F Ni F F Ni F F Ni F F Ni F F Ni F F Ni F F Ni F Si Si Nb Si Nb Nb Nb Nb Si Nb Si Si Nb Si Nb Nb Nb Nb Si Nb Si Si Nb Si Nb Nb Nb Nb Si Nb Si Si Nb Si Nb Nb Nb Nb Si Nb Si Si Nb Si Nb Nb Nb Nb Si Nb", "substrate_atoms": 96, "positions_from_the_learned_potential_A": [[-3.06, 6.28, 6.69], [-1.53, 6.87, 7.67], [3.06, 3.32, 8.52], [-1.53, 5.56, 9.11], [3.06, 4.62, 9.99], [4.59, 3.7, 10.88], [-3.06, 6.01, 11.39], [-1.53, 6.93, 12.28], [3.06, 3.22, 13.19], [-1.53, 5.53, 13.68], [3.06, 4.62, 14.59], [4.59, 3.71, 15.5], [-3.06, 6.02, 15.99], [-1.53, 6.93, 16.9], [3.06, 3.22, 17.81], [-1.53, 5.53, 18.3], [3.06, 4.62, 19.21], [4.59, 3.7, 20.13], [-3.05, 5.97, 20.65], [-1.53, 6.9, 21.49], [3.06, 3.24, 22.35], [-1.53, 5.62, 23.09], [-3.1, 4.53, 23.76], [4.41, 3.78, 24.69], [-0.0, 1.66, 6.69], [1.53, 2.25, 7.67], [-0.0, 3.32, 8.52], [-4.59, 5.56, 9.11], [-0.0, 4.62, 9.99], [1.53, 3.7, 10.88], [0.0, 1.39, 11.39], [1.53, 2.31, 12.28], [0.0, 3.22, 13.19], [-4.59, 5.53, 13.68], [-0.0, 4.62, 14.59], [1.53, 3.71, 15.5], [-0.0, 1.4, 15.99], [1.53, 2.31, 16.9], [0.0, 3.22, 17.81], [-4.59, 5.53, 18.3], [0.0, 4.62, 19.21], [1.53, 3.7, 20.12], [-0.0, 1.4, 20.62], [1.52, 2.3, 21.48], [0.05, 3.27, 22.45], [-4.6, 5.51, 22.9], [0.01, 9.19, 23.85], [1.82, 3.93, 24.65], [-0.0, 6.28, 6.69], [1.53, 6.87, 7.67], [-0.0, 7.94, 8.52], [1.53, 5.56, 9.11], [-0.0, 0.0, 9.99], [-4.59, 3.7, 10.88], [0.0, 6.01, 11.39], [1.53, 6.93, 12.28], [-0.0, 7.84, 13.19], [1.53, 5.53, 13.68], [-0.0, 9.24, 14.59], [-4.59, 3.71, 15.5], [-0.0, 6.02, 15.99], [1.53, 6.93, 16.9], [-0.0, 7.84, 17.81], [1.53, 5.53, 18.3], [0.0, 0.0, 19.21], [-4.59, 3.71, 20.12], [-0.0, 5.98, 20.65], [1.5, 6.95, 21.47], [-0.05, 7.87, 22.41], [1.46, 5.68, 23.0], [-0.02, 4.59, 23.97], [-4.59, 3.52, 24.59], [3.06, 6.28, 6.69], [-1.53, 2.25, 7.67], [-3.06, 3.32, 8.52], [4.59, 5.56, 9.11], [-3.06, 4.62, 9.99], [-1.53, 3.7, 10.88], [3.06, 6.01, 11.39], [-1.53, 2.31, 12.28], [-3.06, 3.22, 13.19], [4.59, 5.53, 13.68], [-3.06, 4.62, 14.59], [-1.53, 3.71, 15.5], [3.06, 6.02, 15.99], [-1.53, 2.31, 16.9], [-3.06, 3.22, 17.81], [4.59, 5.53, 18.3], [-3.06, 4.62, 19.21], [-1.52, 3.72, 20.12], [3.06, 5.95, 20.7], [-1.49, 2.35, 21.48], [-3.06, 3.23, 22.33], [4.68, 5.65, 22.96], [3.09, 4.75, 23.51], [-1.62, 3.53, 24.54], [1.01, 5.29, 39.38], [1.03, 7.6, 39.39], [3.35, 6.44, 38.78], [-0.02, 1.82, 38.78], [5.16, 4.15, 37.98], [-0.96, 4.11, 37.98], [1.97, 3.43, 37.91], [-4.15, 4.84, 37.9], [-2.03, 6.44, 37.54], [0.62, 6.45, 36.95], [3.15, 5.26, 36.55], [-2.97, 3.01, 36.55], [-0.53, 1.83, 36.12], [2.17, 1.83, 35.87], [-4.96, 4.14, 35.18], [1.16, 4.14, 35.18], [4.23, 3.39, 35.17], [-1.88, 4.88, 35.17], [0.18, 6.44, 34.45], [2.87, 6.45, 34.18], [-0.8, 0.65, 33.76], [-0.78, 3.0, 33.76], [1.65, 1.83, 33.33], [-1.78, 6.44, 33.04], [-2.78, 4.14, 32.35], [3.34, 4.14, 32.35], [0.28, 8.03, 32.35], [0.28, 4.87, 32.35], [2.34, 6.45, 31.66], [-1.09, 1.83, 31.37], [-4.73, 5.27, 30.95], [1.37, 3.0, 30.96], [-2.3, 6.43, 30.52], [0.39, 6.45, 30.24], [-0.61, 4.14, 29.53], [-0.58, 8.75, 29.53], [-3.66, 3.39, 29.5], [2.45, 4.89, 29.55], [-1.6, 1.83, 28.83], [1.09, 1.82, 28.62], [-2.57, 5.27, 28.07], [3.56, 3.0, 28.22], [-0.06, 6.41, 27.75], [2.59, 6.4, 27.13], [1.47, 4.06, 26.87], [-4.56, 4.14, 26.73], [-1.39, 3.39, 26.77], [4.78, 4.81, 26.89], [0.52, 1.76, 26.04], [-2.98, 6.7, 25.99]], "relaxed_positions_A": [[-3.06, 6.28, 6.69], [-1.53, 6.87, 7.67], [3.06, 3.32, 8.52], [-1.53, 5.56, 9.11], [3.06, 4.62, 9.99], [4.59, 3.7, 10.88], [-3.06, 6.01, 11.39], [-1.53, 6.93, 12.28], [3.06, 3.22, 13.19], [-1.53, 5.53, 13.68], [3.06, 4.62, 14.59], [4.59, 3.71, 15.5], [-3.06, 6.02, 15.99], [-1.53, 6.93, 16.9], [3.06, 3.22, 17.81], [-1.53, 5.53, 18.3], [3.06, 4.62, 19.21], [4.59, 3.67, 20.09], [-3.05, 5.98, 20.68], [-1.52, 6.94, 21.56], [3.08, 3.32, 22.36], [-1.53, 5.71, 23.19], [-3.11, 4.65, 23.86], [4.47, 3.59, 24.75], [-0.0, 1.66, 6.69], [1.53, 2.25, 7.67], [-0.0, 3.32, 8.52], [-4.59, 5.56, 9.11], [-0.0, 4.62, 9.99], [1.53, 3.7, 10.88], [0.0, 1.39, 11.39], [1.53, 2.31, 12.28], [0.0, 3.22, 13.19], [-4.59, 5.53, 13.68], [0.0, 4.62, 14.59], [1.53, 3.71, 15.5], [0.0, 1.4, 15.99], [1.53, 2.31, 16.9], [0.0, 3.22, 17.81], [-4.59, 5.53, 18.3], [0.0, 4.62, 19.21], [1.53, 3.68, 20.08], [0.02, 1.39, 20.64], [1.54, 2.35, 21.53], [0.03, 3.34, 22.39], [-4.6, 5.62, 23.01], [0.03, 9.27, 23.98], [1.86, 3.68, 24.62], [-0.0, 6.28, 6.69], [1.53, 6.87, 7.67], [-0.0, 7.94, 8.52], [1.53, 5.56, 9.11], [-0.0, 0.0, 9.99], [-4.59, 3.7, 10.88], [0.0, 6.01, 11.39], [1.53, 6.93, 12.28], [0.0, 7.84, 13.19], [1.53, 5.53, 13.68], [0.0, 9.24, 14.59], [-4.59, 3.71, 15.5], [0.0, 6.02, 15.99], [1.53, 6.93, 16.9], [0.0, 7.84, 17.81], [1.53, 5.53, 18.3], [0.0, 0.0, 19.21], [-4.59, 3.67, 20.09], [-0.01, 5.97, 20.69], [1.51, 6.95, 21.55], [-0.02, 7.94, 22.4], [1.48, 5.69, 23.13], [-0.01, 4.62, 24.01], [-4.57, 3.45, 24.59], [3.06, 6.28, 6.69], [-1.53, 2.25, 7.67], [-3.06, 3.32, 8.52], [4.59, 5.56, 9.11], [-3.06, 4.62, 9.99], [-1.53, 3.7, 10.88], [3.06, 6.01, 11.39], [-1.53, 2.31, 12.28], [-3.06, 3.22, 13.19], [4.59, 5.53, 13.68], [-3.06, 4.62, 14.59], [-1.53, 3.71, 15.5], [3.06, 6.02, 15.99], [-1.53, 2.31, 16.9], [-3.06, 3.22, 17.81], [4.59, 5.53, 18.3], [-3.06, 4.62, 19.21], [-1.53, 3.68, 20.08], [3.06, 5.96, 20.69], [-1.5, 2.35, 21.52], [-3.05, 3.28, 22.33], [4.71, 5.69, 23.05], [3.15, 4.82, 23.76], [-1.65, 3.54, 24.57], [1.03, 5.26, 39.33], [1.05, 7.58, 39.34], [3.37, 6.41, 38.73], [0.0, 1.8, 38.73], [5.18, 4.12, 37.93], [-0.94, 4.09, 37.93], [1.99, 3.4, 37.85], [-4.13, 4.82, 37.85], [-2.01, 6.41, 37.48], [0.64, 6.42, 36.89], [3.17, 5.23, 36.5], [-2.95, 2.98, 36.5], [-0.51, 1.8, 36.07], [2.19, 1.8, 35.82], [-4.94, 4.11, 35.13], [1.19, 4.11, 35.13], [4.25, 3.36, 35.12], [-1.86, 4.85, 35.12], [0.2, 6.42, 34.39], [2.89, 6.42, 34.13], [-0.78, 0.62, 33.71], [-0.76, 2.98, 33.71], [1.67, 1.8, 33.28], [-1.76, 6.41, 32.99], [-2.76, 4.11, 32.3], [3.36, 4.11, 32.3], [0.3, 8.0, 32.3], [0.3, 4.84, 32.3], [2.36, 6.43, 31.61], [-1.07, 1.8, 31.32], [-4.73, 5.23, 30.88], [1.38, 2.98, 30.9], [-2.31, 6.4, 30.47], [0.39, 6.42, 30.18], [-0.6, 4.11, 29.47], [-0.6, 8.72, 29.45], [-3.66, 3.38, 29.45], [2.46, 4.85, 29.5], [-1.63, 1.8, 28.78], [1.05, 1.8, 28.54], [-2.6, 5.21, 27.99], [3.51, 2.96, 28.12], [-0.13, 6.36, 27.7], [2.58, 6.36, 27.1], [1.44, 4.04, 26.76], [-4.56, 4.08, 26.61], [-1.38, 3.34, 26.69], [4.73, 4.76, 26.8], [0.45, 1.69, 25.94], [-3.05, 6.59, 25.85]], "largest_force_eV_per_A": 0.075}, "run_times": ["structure search with the learned potential PET-MAD and D3 (146 atoms): 316 s on 16 vCPUs (Intel Xeon).", "r²SCAN+rVV10 potentials and edges of a bulk crystal in our DFT code (6 atoms): 6 s on 16 vCPUs (AMD EPYC).", "HSE06 band edges of a bulk crystal in our DFT code (6 atoms): 16 s on 16 vCPUs (Intel Xeon).", "r²SCAN+rVV10 relaxation of a slab in our DFT code, 8 runs (50 to 146 atoms): 66 to 4,715 s each on 16 vCPUs (Intel Xeon).", "r²SCAN+rVV10 single point of a slab in our DFT code, 3 runs (146 atoms): 311 to 615 s each on 60 vCPUs (AMD EPYC, Intel Xeon).", "r²SCAN+rVV10 single point of a slab in our DFT code, 4 runs (50 to 96 atoms): 74 to 375 s each on 16 vCPUs (Intel Xeon).", "r²SCAN+rVV10 relaxation of a slab in our DFT code (146 atoms): 6,044 s on 16 vCPUs (Intel Xeon)."]}